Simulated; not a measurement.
{"series": "Paramagnetic Ag on a cation's site, where that cation's formal charge and the defect's charge add to +3, with S = 1", "what_changes": "the host or the site, and with them perhaps the atom that holds the spin", "about": "These values are gathered from the members' own records, and the series may have further members that aren't given here. A pair of members is compared in the methods that have both. The methods disagree on it if two put it in opposite orders, each by more than any stated margin, and it's otherwise too close to tell if one is within that margin. Signs are counted likewise. A percentage is null where the mean size is within the margin. Agreement between methods doesn't show that they're right.", "quantities": [{"quantity": "the isotropic hyperfine coupling of ¹⁰⁷Ag, in MHz", "methods_and_checks": ["These are calculated by DFT in VASP, in HSE06, a dielectric-dependent PBE0, r²SCAN and PBEsol, all at HSE06's static structure, with no spin–orbit coupling. Even in the hybrids, a small isotropic part can be off by tens of per cent or more for that reason, as each record's tests on radicals show. Each cell has one k-point. For the same spin density a coupling goes as 1/S. Against measured couplings, HSE06's median error in size was 7% for nuclei other than transition-metal guests' own, which passed our check, and 39% for those, which missed it: d³ and d⁵ ions were too small, and the d⁷ and d⁸ ions of Co, Ni and Cu too large."], "members": [{"member": "Ag_Al(0) in wurtzite AlN", "HSE06": 80.2, "DD-PBE0": 79.1, "r²SCAN": 60.5, "PBEsol": 29.9}, {"member": "Ag_Al(0) in α-Al₂O₃", "HSE06": 97.3, "DD-PBE0": 110.0, "r²SCAN": 83.2, "PBEsol": 48.4}, {"member": "Ag_Ga(0) in wurtzite GaN", "note": "its own record has a further note. The energy changes little in HSE06 as the spin is shared otherwise among its atoms, so a real centre may share it otherwise, or show an average.", "HSE06": 88.1, "DD-PBE0": 76.6, "r²SCAN": 65.3, "PBEsol": 35.4}, {"member": "Ag_Ga(0) in zinc-blende GaAs", "note": "its one k-point may be rough", "HSE06": 28.3, "DD-PBE0": 16.9, "r²SCAN": 21.1, "PBEsol": 8.04}, {"member": "Ag_Ga(0) in zinc-blende GaP", "note": "another state is close"}, {"member": "Ag_Ga(0) in β-Ga₂O₃", "note": "on site 2 of Ga's 2 kinds (6 O at a mean 2.00 Å in the crystal)", "HSE06": 99.2, "DD-PBE0": 102.0, "r²SCAN": 84.7, "PBEsol": 49.4}, {"member": "Ag_Ge(-1) in rutile GeO₂", "HSE06": 92.6, "DD-PBE0": 93.2, "r²SCAN": 82.3, "PBEsol": 45.9}, {"member": "Ag_In(0) in zinc-blende InP", "HSE06": 38.3, "DD-PBE0": 25.6, "r²SCAN": 26.9, "PBEsol": 12.3}, {"member": "Ag_Mg(+1) in rock-salt MgO", "HSE06": 102.0, "DD-PBE0": 117.0, "r²SCAN": 84.8, "PBEsol": 49.6}, {"member": "Ag_Si(-1) in β-Si₃N₄", "HSE06": 63.7, "DD-PBE0": 64.8, "r²SCAN": 47.2, "PBEsol": 21.2}, {"member": "Ag_Sn(-1) in rutile SnO₂", "HSE06": 93.3, "DD-PBE0": 92.8, "r²SCAN": 81.2, "PBEsol": 45.5}, {"member": "Ag_Ti(-1) in tetragonal SrTiO₃", "note": "its own record has a further note", "HSE06": 91.6, "DD-PBE0": 80.0, "r²SCAN": 78.5, "PBEsol": 45.0}, {"member": "Ag_Zn(+1) in wurtzite ZnO", "HSE06": 97.3, "DD-PBE0": 93.0, "r²SCAN": 55.3, "PBEsol": 27.9}]}, {"quantity": "the net spin in the space that is nearer to the guest than to any other atom, in electrons", "methods_and_checks": ["These are calculated by DFT in VASP, in HSE06, a dielectric-dependent PBE0, r²SCAN and PBEsol, all at HSE06's static structure, with no spin–orbit coupling. Even in the hybrids, a small isotropic part can be off by tens of per cent or more for that reason, as each record's tests on radicals show. Each cell has one k-point. For the same spin density a coupling goes as 1/S. Against measured couplings, HSE06's median error in size was 7% for nuclei other than transition-metal guests' own, which passed our check, and 39% for those, which missed it: d³ and d⁵ ions were too small, and the d⁷ and d⁸ ions of Co, Ni and Cu too large."], "members": [{"member": "Ag_Al(0) in wurtzite AlN", "HSE06": 0.464, "DD-PBE0": 0.465, "r²SCAN": 0.467, "PBEsol": 0.468}, {"member": "Ag_Al(0) in α-Al₂O₃", "HSE06": 0.849, "DD-PBE0": 0.877, "r²SCAN": 0.809, "PBEsol": 0.771}, {"member": "Ag_Ga(0) in wurtzite GaN", "note": "its own record has a further note. The energy changes little in HSE06 as the spin is shared otherwise among its atoms, so a real centre may share it otherwise, or show an average.", "HSE06": 0.459, "DD-PBE0": 0.463, "r²SCAN": 0.457, "PBEsol": 0.451}, {"member": "Ag_Ga(0) in zinc-blende GaAs", "note": "its one k-point may be rough", "HSE06": 0.228, "DD-PBE0": 0.209, "r²SCAN": 0.219, "PBEsol": 0.188}, {"member": "Ag_Ga(0) in zinc-blende GaP", "note": "another state is close", "HSE06": 0.273, "DD-PBE0": 0.26, "r²SCAN": 0.261, "PBEsol": 0.231}, {"member": "Ag_Ga(0) in β-Ga₂O₃", "note": "on site 2 of Ga's 2 kinds (6 O at a mean 2.00 Å in the crystal)", "HSE06": 0.854, "DD-PBE0": 0.863, "r²SCAN": 0.815, "PBEsol": 0.773}, {"member": "Ag_Ge(-1) in rutile GeO₂", "HSE06": 0.944, "DD-PBE0": 0.947, "r²SCAN": 0.896, "PBEsol": 0.841}, {"member": "Ag_In(0) in zinc-blende InP", "HSE06": 0.243, "DD-PBE0": 0.228, "r²SCAN": 0.228, "PBEsol": 0.198}, {"member": "Ag_Mg(+1) in rock-salt MgO", "HSE06": 0.784, "DD-PBE0": 0.811, "r²SCAN": 0.753, "PBEsol": 0.721}, {"member": "Ag_Si(-1) in β-Si₃N₄", "HSE06": 0.634, "DD-PBE0": 0.636, "r²SCAN": 0.607, "PBEsol": 0.577}, {"member": "Ag_Sn(-1) in rutile SnO₂", "HSE06": 0.888, "DD-PBE0": 0.89, "r²SCAN": 0.843, "PBEsol": 0.776}, {"member": "Ag_Ti(-1) in tetragonal SrTiO₃", "note": "its own record has a further note", "HSE06": 0.877, "DD-PBE0": 0.849, "r²SCAN": 0.818, "PBEsol": 0.763}, {"member": "Ag_Zn(+1) in wurtzite ZnO", "HSE06": 0.604, "DD-PBE0": 0.603, "r²SCAN": 0.535, "PBEsol": 0.493}], "agreement": {"margin": 0.02, "all methods": {"on_each_member's_sign": {"agree": 13, "disagree": 0}, "on_each_pair's_order": {"agree": 70, "disagree": 1, "too_close_to_tell": 7}}, "DD-PBE0 against HSE06": {"on_each_member's_sign": {"agree": 13, "disagree": 0}, "on_each_pair's_order": {"agree": 71, "disagree": 1, "too_close_to_tell": 6}, "mean_difference": 0.0, "mean_absolute_difference_as_percent_of_the_mean_size": 1.9, "mean_absolute_difference_in_changes_between_members_as_percent_of_their_mean_size": 6.0}, "r²SCAN against HSE06": {"on_each_member's_sign": {"agree": 13, "disagree": 0}, "on_each_pair's_order": {"agree": 72, "disagree": 0, "too_close_to_tell": 6}, "mean_difference": -0.0302, "mean_absolute_difference_as_percent_of_the_mean_size": 4.9, "mean_absolute_difference_in_changes_between_members_as_percent_of_their_mean_size": 8.6}, "PBEsol against HSE06": {"on_each_member's_sign": {"agree": 13, "disagree": 0}, "on_each_pair's_order": {"agree": 70, "disagree": 0, "too_close_to_tell": 8}, "mean_difference": -0.0654, "mean_absolute_difference_as_percent_of_the_mean_size": 10.6, "mean_absolute_difference_in_changes_between_members_as_percent_of_their_mean_size": 14.8}}}]}